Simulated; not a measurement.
{"series": "Adsorption of RuCp2 on wurtzite ZnO(10-10)", "what_changes": "how the surface is ended", "about": "These values are gathered from the members' own records, and the series may have further members that aren't given here. A pair of members is compared in the methods that have both. The methods disagree on it if two put it in opposite orders, each by more than any stated margin, and it's otherwise too close to tell if one is within that margin. Signs are counted likewise. A percentage is null where the mean size is within the margin. Agreement between methods doesn't show that they're right.", "quantities": [{"quantity": "adsorption energy, in eV", "methods_and_checks": ["Plane-wave PAW DFT, with one adsorbate in a periodic slab's cell. A learned potential proposed the poses, r²SCAN+rVV10 relaxed the best, and the other functionals took its lowest structure, which they relaxed again on metals and left as it was elsewhere, so another form may be lower in them. Each value is for the lowest structure found in which the adsorbate stays whole, counted from the clean slab and the free adsorbate, and is negative for binding. A member that reacted in every start, or in effect in its lowest structure, is missing. Reactions weren't searched for and no barrier was calculated, so a member with no remark on a lower product may be only metastable too. Members can also differ in their cell, as each one's coverage shows, and unlike surfaces in their slab's thickness and in how fully they're ended."], "members": [{"member": "bare wurtzite ZnO(10-10)", "note": "0.7 per nm²; Ru bonded to the surface's Zn at 2.92 Å; its class is unchecked against measurements", "r²SCAN+rVV10": -1.1, "rev-vdW-DF2": -0.83, "RPBE-D3": -1.26, "HSE06-D3": -1.07, "ωB97M-V": -1.09}, {"member": "fluorinated wurtzite ZnO(10-10), with 11.9 F per nm²", "note": "0.7 per nm²; Ru bonded to the surface's Zn at 2.60 Å, with 1 Zn–O bond of the slab opened; counted from a metastable form of the clean slab; its class is unchecked against measurements", "r²SCAN+rVV10": -1.32, "rev-vdW-DF2": -1.13, "RPBE-D3": -1.22, "HSE06-D3": -1.15, "ωB97M-V": -1.26}, {"member": "hydroxylated wurtzite ZnO(10-10), with 3.0 terminal OH, 3.0 bridging OH and 3.0 H₂O per nm²", "note": "0.7 per nm²; no bond to the surface; its class is unchecked against measurements", "r²SCAN+rVV10": -0.74, "rev-vdW-DF2": -0.55, "RPBE-D3": -0.7, "HSE06-D3": -0.72, "ωB97M-V": -0.75}], "agreement": {"margin": 0.05, "all methods": {"on_each_member's_sign": {"agree": 3, "disagree": 0}, "on_each_pair's_order": {"agree": 2, "disagree": 0, "too_close_to_tell": 1}}, "rev-vdW-DF2 against r²SCAN+rVV10": {"on_each_member's_sign": {"agree": 3, "disagree": 0}, "on_each_pair's_order": {"agree": 3, "disagree": 0}, "mean_difference": 0.217, "mean_absolute_difference_as_percent_of_the_mean_size": 20.6, "mean_absolute_difference_in_changes_between_members_as_percent_of_their_mean_size": 13.8}, "RPBE-D3 against r²SCAN+rVV10": {"on_each_member's_sign": {"agree": 3, "disagree": 0}, "on_each_pair's_order": {"agree": 2, "disagree": 0, "too_close_to_tell": 1}, "mean_difference": -0.00667, "mean_absolute_difference_as_percent_of_the_mean_size": 9.5, "mean_absolute_difference_in_changes_between_members_as_percent_of_their_mean_size": 44.8}, "HSE06-D3 against r²SCAN+rVV10": {"on_each_member's_sign": {"agree": 3, "disagree": 0}, "on_each_pair's_order": {"agree": 3, "disagree": 0}, "mean_difference": 0.0733, "mean_absolute_difference_as_percent_of_the_mean_size": 7.0, "mean_absolute_difference_in_changes_between_members_as_percent_of_their_mean_size": 25.9}, "ωB97M-V against r²SCAN+rVV10": {"on_each_member's_sign": {"agree": 3, "disagree": 0}, "on_each_pair's_order": {"agree": 3, "disagree": 0}, "mean_difference": 0.02, "mean_absolute_difference_as_percent_of_the_mean_size": 2.5, "mean_absolute_difference_in_changes_between_members_as_percent_of_their_mean_size": 12.1}}}]}